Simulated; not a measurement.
{"material": "One layer of H-MoTe₂ on one polar layer of CuBiP₂S₆, in both of its polarities", "series": ["One layer of a semiconductor on one of CuBiP₂S₆: the semiconductor, and with it the polar layer's strain changes", "One layer of H-MoTe₂ on one polar layer: the polar layer, and with it that layer's strain changes"], "method": "Plane-wave PAW DFT in VASP, with static nuclei and a dipole correction, for a free-standing stack. It's relaxed in r²SCAN+rVV10 at 600 eV and 6×6 k-points, and again in each of rev-vdW-DF2 and optB86b-vdW, on that method's own lattice. The cell has √3×√3 of the semiconductor, on its own lattice, over 1×1 of the polar layer, which is strained to fit it. Their lattices are 30° apart. HSE06-D3(BJ) gives single points on the r²SCAN+rVV10 structures, at 450 eV and 3×3 k-points. Levels are generalised Kohn–Sham ones, on the mesh and the lines of symmetry, or for HSE06 on its mesh and at the main method's edges and valleys. Spin–orbit coupling is left out unless it's named, and starts with spin were tried in r²SCAN+rVV10. Each layer's type of structure is assumed, and it may never have been made in that form. In each polarity, every registry in which the layers share a threefold axis was roughly relaxed in rev-vdW-DF2, with the semiconductor as it is and turned by 60°, and all methods take the lowest. No lower symmetry was tried. The FFT grids are set by hand, so that compared runs share them, and VASP warns wherever one is under its accurate size.", "definitions": "The binding energy is against the layers alone on the same lattice, per area of one interface, and a spacing is between the facing planes of atoms. The potential's step is the electrostatic potential in the vacuum above less that below, and so is positive where the dipole points up. An electron's vacuum level is that much higher below than above. The polarisation is the dipole per area, which is ε₀ times the step. The moved electrons are those that cross the middle of a gap as the layers are put together. A layer's edge is its highest filled or lowest empty state that lies mostly on its atoms, and is null if under 70% of that state does, if it may be a nearly free state, if the filled and empty bands cross, or if none was among the calculated bands.", "known_errors": ["These junctions weren't checked against measurements. The polar layer's strain moves its band edges, and a real junction would have a moiré in its place.", "These methods' gaps, HSE06's included, are usually under a free layer's quasiparticle gap, so they can close the gap, and move charge across it, where a real junction wouldn't.", "That coupling would move an edge on those atoms by tenths of an eV, and usually narrow the gap."], "doubts": ["HSE06-D3(BJ)'s energy between the polarities is probably too large. In the first four junctions with Cu it was about twice r²SCAN+rVV10's, and nearly all from D3's pairwise term."], "layers_from_the_bottom": [{"layer": "CuBiP₂S₆", "structure": "of CuInP₂S₆'s type", "r²SCAN+rVV10": {"own_lattice_constant_A": 6.25, "strain_percent": -2.0, "size_of_its_own_step_V": 0.275}}, {"layer": "H-MoTe₂", "structure": "trigonal prismatic (H)", "r²SCAN+rVV10": {"own_lattice_constant_A": 3.536, "strain_percent": 0.0, "size_of_its_own_step_V": 0.0}}], "polarities": {"its dipole towards the semiconductor, which lies on its side with the Cu": {"binding_energy_meV_per_A2": {"r²SCAN+rVV10": 19.68}, "spacing_A": {"r²SCAN+rVV10": 3.38, "rev-vdW-DF2": 3.3, "optB86b-vdW": 3.31}, "potential's_step_V": {"r²SCAN+rVV10": 0.339, "rev-vdW-DF2": 0.345, "optB86b-vdW": 0.337, "HSE06-D3(BJ)": 0.342}, "electrons_moved_up_to_the_semiconductor_1e12_per_cm2": {"r²SCAN+rVV10": [-1.51]}, "gap_eV": {"r²SCAN+rVV10": 1.191, "rev-vdW-DF2": 1.15, "optB86b-vdW": 1.16, "HSE06": 1.538}, "valence_and_conduction_edges_against_the_vacuum_above_eV": {"r²SCAN+rVV10": [-5.08, -3.889], "rev-vdW-DF2": [-5.095, -3.945], "optB86b-vdW": [-5.045, -3.885], "HSE06": [-5.225, -3.686]}, "their_places_in_the_common_cell's_folded_zone": {"r²SCAN+rVV10": ["Γ, with 0% and 100% on the layers from the bottom", "Γ, with 0% and 100% on the layers from the bottom"], "HSE06": ["Γ, with 0% and 100% on the layers from the bottom", "Γ, with 0% and 100% on the layers from the bottom"]}, "alignment": {"r²SCAN+rVV10": "straddling, with the valence edge on the semiconductor and the conduction edge on the semiconductor", "rev-vdW-DF2": "straddling, with the valence edge on the semiconductor and the conduction edge on the semiconductor", "optB86b-vdW": "straddling, with the valence edge on the semiconductor and the conduction edge on the semiconductor", "HSE06": "straddling, with the valence edge on the semiconductor and the conduction edge on the semiconductor"}, "semiconductor's_valence_and_conduction_edges_over_the_polar_layer's_eV": {"r²SCAN+rVV10": [0.891, null], "rev-vdW-DF2": [0.854, -0.024], "optB86b-vdW": [0.865, -0.015], "HSE06": [1.113, -0.203]}, "semiconductor's_edges_against_the_vacuum_below_the_polar_layer_eV": {"r²SCAN+rVV10": [-5.419, -4.228], "rev-vdW-DF2": [-5.44, -4.29], "optB86b-vdW": [-5.382, -4.222], "HSE06": [-5.566, -4.027]}}, "its dipole away from the semiconductor, which lies on its side without the Cu": {"binding_energy_meV_per_A2": {"r²SCAN+rVV10": 18.27}, "spacing_A": {"r²SCAN+rVV10": 3.4, "rev-vdW-DF2": 3.31, "optB86b-vdW": 3.31}, "potential's_step_V": {"r²SCAN+rVV10": -0.278, "rev-vdW-DF2": -0.23, "optB86b-vdW": -0.231, "HSE06-D3(BJ)": -0.29}, "electrons_moved_up_to_the_semiconductor_1e12_per_cm2": {"r²SCAN+rVV10": [-0.67]}, "gap_eV": {"r²SCAN+rVV10": 1.105, "rev-vdW-DF2": 0.898, "optB86b-vdW": 0.903, "HSE06": 1.414}, "valence_and_conduction_edges_against_the_vacuum_above_eV": {"r²SCAN+rVV10": [-5.072, -3.967], "rev-vdW-DF2": [-5.087, -4.189], "optB86b-vdW": [-5.037, -4.134], "HSE06": [-5.217, -3.803]}, "their_places_in_the_common_cell's_folded_zone": {"r²SCAN+rVV10": ["Γ, with 0% and 100% on the layers from the bottom", "K, with 89% and 11% on the layers from the bottom"], "HSE06": ["Γ, with 0% and 100% on the layers from the bottom", "K, with 90% and 10% on the layers from the bottom"]}, "alignment": {"r²SCAN+rVV10": "staggered, with the valence edge on the semiconductor and the conduction edge on the polar layer", "rev-vdW-DF2": "staggered, with the valence edge on the semiconductor and the conduction edge on the polar layer", "optB86b-vdW": "staggered, with the valence edge on the semiconductor and the conduction edge on the polar layer", "HSE06": "staggered, with the valence edge on the semiconductor and the conduction edge on the polar layer"}, "semiconductor's_valence_and_conduction_edges_over_the_polar_layer's_eV": {"r²SCAN+rVV10": [1.197, 0.08], "rev-vdW-DF2": [1.133, 0.247], "optB86b-vdW": [1.138, 0.252], "HSE06": [1.434, 0.12]}, "semiconductor's_edges_against_the_vacuum_below_the_polar_layer_eV": {"r²SCAN+rVV10": [-4.794, -3.608], "rev-vdW-DF2": [-4.857, -3.712], "optB86b-vdW": [-4.806, -3.651], "HSE06": [-4.927, -3.393]}}}, "changes_as_the_dipole_turns_towards_the_semiconductor": {"energy_meV_per_A2": {"r²SCAN+rVV10": -1.41, "rev-vdW-DF2": -0.93, "optB86b-vdW": -0.92, "HSE06-D3(BJ)": -3.48}, "methods_agree_on_the_lower_polarity": "yes", "potential's_step_V": {"r²SCAN+rVV10": 0.618, "rev-vdW-DF2": 0.575, "optB86b-vdW": 0.567, "HSE06-D3(BJ)": 0.632}, "mean_electrostatic_potential_at_the_semiconductor's_atoms_over_the_polar_layer's_V": {"r²SCAN+rVV10": 0.346, "rev-vdW-DF2": 0.317, "optB86b-vdW": 0.309, "HSE06": 0.358}, "semiconductor's_valence_edge_over_the_polar_layer's_eV": {"r²SCAN+rVV10": -0.305, "rev-vdW-DF2": -0.279, "optB86b-vdW": -0.273, "HSE06": -0.321, "methods_agree_on_the_sign": "yes"}, "semiconductor's_conduction_edge_over_the_polar_layer's_eV": {"rev-vdW-DF2": -0.271, "optB86b-vdW": -0.267, "HSE06": -0.323, "methods_agree_on_the_sign": "yes"}}, "r²SCAN+rVV10_structure_with_the_dipole_towards_the_semiconductor": {"cell_A": [[5.3043, -3.0624, 0.0], [5.3043, 3.0624, 0.0], [0.0, 0.0, 25.0]], "fractional_positions": {"Cu": "0.0000 0.0000 0.4215", "Bi": "0.3333 0.3333 0.3471", "P": "0.6667 0.6667 0.4035; 0.6667 0.6667 0.3126", "S": "0.6453 0.9925 0.4301; 0.3288 0.9525 0.2901; 0.3622 0.6453 0.4301; 0.7186 0.3288 0.2901; 0.9925 0.3622 0.4301; 0.9525 0.7186 0.2901", "Te": "0.0000 0.0000 0.5654; 0.0000 0.0000 0.7094; 0.3333 0.3333 0.5654; 0.3333 0.3333 0.7096; 0.6667 0.6667 0.5659; 0.6667 0.6667 0.7093", "Mo": "0.6661 0.0009 0.6375; 0.0009 0.3330 0.6375; 0.3330 0.6661 0.6375"}}, "run_times": ["r²SCAN+rVV10 relaxation in VASP, 2 runs (3 atoms): 48 to 109 s each on 8 vCPUs (AMD EPYC, Intel Xeon).", "r²SCAN+rVV10 relaxation in VASP, 3 runs (10 atoms): 625 to 1,774 s each on 16 vCPUs (AMD EPYC).", "rev-vdW-DF2 relaxation in VASP, 2 runs (3 to 10 atoms): 74 to 822 s each on 8 vCPUs (AMD EPYC).", "rev-vdW-DF2 relaxation in VASP, 15 runs (10 to 19 atoms): 273 to 1,120 s each on 16 vCPUs (AMD EPYC, Intel Xeon).", "r²SCAN+rVV10 relaxation in VASP, 2 runs (19 atoms): 606 to 1,825 s each on 32 vCPUs (AMD EPYC, Intel Xeon).", "r²SCAN+rVV10 single point and bands in VASP, 2 runs (19 atoms): 1,004 to 1,146 s each on 32 vCPUs (AMD EPYC, Intel Xeon).", "r²SCAN+rVV10 single points in VASP (9 atoms): 653 s on 16 vCPUs (AMD EPYC).", "rev-vdW-DF2 single point and bands in VASP, 2 runs (19 atoms): 990 to 1,151 s each on 32 vCPUs (AMD EPYC, Intel Xeon).", "rev-vdW-DF2 single point and bands with spin–orbit coupling in VASP, 2 runs (19 atoms): 4,005 to 10,494 s each on 32 vCPUs (AMD EPYC, Intel Xeon).", "rev-vdW-DF2 single points in VASP (9 atoms): 392 s on 8 vCPUs (Intel Xeon).", "optB86b-vdW relaxation in VASP, 2 runs (3 to 10 atoms): 81 to 821 s each on 8 vCPUs (AMD EPYC).", "optB86b-vdW relaxation in VASP, 3 runs (10 to 19 atoms): 619 to 1,284 s each on 16 vCPUs (AMD EPYC).", "optB86b-vdW single point and bands in VASP, 2 runs (19 atoms): 586 to 1,042 s each on 32 vCPUs (AMD EPYC).", "optB86b-vdW single points in VASP (9 atoms): 437 s on 8 vCPUs (AMD EPYC).", "r²SCAN+rVV10 single points with spin in VASP, 2 runs (19 atoms): 1,824 to 2,876 s each on 32 vCPUs (AMD EPYC).", "r²SCAN+rVV10 single points of the layers, together and alone, in VASP, 2 runs (19 atoms): 444 to 542 s each on 32 vCPUs (AMD EPYC, Intel Xeon).", "HSE06-D3(BJ) single point in VASP, 2 runs (19 atoms): 995 to 1,141 s each on 32 vCPUs (AMD EPYC)."]}